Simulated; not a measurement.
{"series": "A film of wurtzite Al₀.₆₇Sc₀.₃₃N (0001), 8 cation planes thick, at the polar bulk's lattice, between two like electrodes, polarised upwards, with one N vacancy in the layer of cation plane 2", "what_changes": "both electrodes", "about": "These values are gathered from the members' own records, and the series may have further members that aren't given here. A pair of members is compared in the methods that have both. The methods disagree on it if two put it in opposite orders, each by more than any stated margin, and it's otherwise too close to tell if one is within that margin. Signs are counted likewise. A percentage is null where the mean size is within the margin. Agreement between methods doesn't show that they're right.", "quantities": [{"quantity": "the energy to make the defect, in eV, against half of N₂", "methods_and_checks": ["Each is a shorted, periodic stack at 0 K, relaxed in r²SCAN+rVV10 in VASP from one domain, with interfaces that the learned potential PET-MAD proposed. The other methods are single points on that structure. The electrodes are strained onto the film, by amounts and in cells that can differ between members. An alloy is one ordered arrangement. A stack with an electrode of pure Fe, Co or Ni has collinear spin, and any other has no spin, even if it's magnetic. A defect can trade electrons with the electrodes, and a charged one is then a sheet of charge, which can cost more than a dilute one would. These energies have no measured values to be checked against. Faces of nearly the same energy can have very different barriers, and the search can miss a lower one. Between HfO₂, Hf₀.₅Zr₀.₅O₂ and ZrO₂ on one electrode, beyond the usual shift between those films, 30% of the barriers differed by over 0.25 eV (14% of their mean), and the worst by 2.5 eV, which can reverse the change on switching. So such a difference may come from the face that was found, and not from the film or electrode."], "members": [{"member": "Al(111)", "note": "There is one in 55 Å², and the emptied site is 2.1 Å above the bottom cation plane. Its cell has 55 Å², with an electrode strained by up to 1%. It has doubts on a distorted electrode.", "r²SCAN+rVV10": 4.53, "PBEsol": 3.97, "LDA": 4.49, "RPBE": 3.28}, {"member": "Mo(110)", "note": "There is one in 83 Å², and the emptied site is 1.9 Å above the bottom cation plane. Its cell has 83 Å², with an electrode strained by up to 4%.", "r²SCAN+rVV10": 4.44, "PBEsol": 3.95, "LDA": 4.41, "RPBE": 3.38}, {"member": "Pt(111)", "note": "There is one in 55 Å², and the emptied site is 2.0 Å above the bottom cation plane. Its cell has 55 Å², with an electrode strained by up to 2%.", "r²SCAN+rVV10": 3.66, "PBEsol": 3.24, "LDA": 3.71, "RPBE": 2.6}, {"member": "Ti-ended TiN(111)", "note": "There is one in 55 Å², and the emptied site is 2.2 Å above the bottom cation plane. Its cell has 55 Å², with an electrode strained by up to 6%.", "r²SCAN+rVV10": 5.03, "PBEsol": 4.47, "LDA": 4.97, "RPBE": 3.81}], "agreement": {"margin": 0.05, "all methods": {"on_each_member's_sign": {"agree": 4, "disagree": 0}, "on_each_pair's_order": {"agree": 5, "disagree": 1}}, "PBEsol against r²SCAN+rVV10": {"on_each_member's_sign": {"agree": 4, "disagree": 0}, "on_each_pair's_order": {"agree": 5, "disagree": 0, "too_close_to_tell": 1}, "mean_difference": -0.508, "mean_absolute_difference_as_percent_of_the_mean_size": 11.5, "mean_absolute_difference_in_changes_between_members_as_percent_of_their_mean_size": 11.7}, "LDA against r²SCAN+rVV10": {"on_each_member's_sign": {"agree": 4, "disagree": 0}, "on_each_pair's_order": {"agree": 6, "disagree": 0}, "mean_difference": -0.02, "mean_absolute_difference_as_percent_of_the_mean_size": 1.0, "mean_absolute_difference_in_changes_between_members_as_percent_of_their_mean_size": 8.1}, "RPBE against r²SCAN+rVV10": {"on_each_member's_sign": {"agree": 4, "disagree": 0}, "on_each_pair's_order": {"agree": 5, "disagree": 1}, "mean_difference": -1.15, "mean_absolute_difference_as_percent_of_the_mean_size": 26.0, "mean_absolute_difference_in_changes_between_members_as_percent_of_their_mean_size": 17.4}}}]}